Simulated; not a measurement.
{"formula": "Gd(SeO3)F", "space_group": "P-1", "property": "Bader charges", "method": {"name": "r²SCAN, with Bader's analysis of the density", "program": "our DFT code", "known_error": "In our tests on over 100 crystals, our DFT code's and VASP's mean charges of an element differed by 0.01 e in the median, and by about 0.3 e at most, in perchlorates, where our DFT code's match a calculation with all the electrons."}, "notes": ["A Bader charge is not an oxidation state: in a salt it's usually smaller, and in an alloy it also counts how the atoms share the space.", "Our own script averages the atoms' charges, and gives any maximum of the density on a bond between two like atoms of a non-metal or metalloid to those atoms.", "The remaining notes are on the crystal's structure and ground state.", "The gap in r²SCAN is typically 20 to 30% too narrow, by our tests.", "r²SCAN can choose the wrong magnetic order, or give one to a crystal that really has none."], "caution": "The crystal's structure or ground state is in some doubt; see the notes after the results.", "values": {"mean_charges_e": {"Gd": 2.31, "Se": 2.1, "O": -1.2, "F": -0.8}, "mean_basin_volumes_Å3": {"Gd": 14.6, "Se": 17.9, "O": 16.8, "F": 18.0}}, "structure": {"cell": {"a": 4.45, "b": 6.591, "c": 7.055, "alpha": 92.57, "beta": 95.08, "gamma": 96.82}, "sites": [["Gd", "2i", 0.0434, 0.1385, 0.2581], ["Se", "2i", 0.1813, 0.3547, 0.779], ["O", "2i", 0.0133, 0.1842, 0.9281], ["O", "2i", 0.085, 0.4917, 0.269], ["O", "2i", 0.1233, 0.1781, 0.5878], ["F", "2i", 0.4558, 0.8368, 0.76]], "relaxed_in": "r²SCAN", "starting_structure": "a guess, made by putting other elements into another crystal's structure, and relaxing or resizing it with learned potentials"}, "ground_state": {"method": "r²SCAN", "program": "our DFT code", "energy_above_hull_meV_per_atom": 26, "magnetic_order": "ferromagnetic", "kind_of_order_is_decided_in_this_method": false}, "notes_on_the_results": {"notes": ["The remaining notes are on the crystal's structure and ground state.", "Another structure of this formula, one built by analogy with a form of HoSeO₃F, in space group P2_1/c, lies 18 meV per atom below the crystal.", "The magnetic order is undecided, since the lowest states are too close to rank with confidence.", "The gap depends on the order: in r²SCAN and on the same k-points, another state, with opposed spins and no net moment, has a gap that is 0.09 eV wider."]}, "run_times": {"this_property": ["Our DFT code, r²SCAN single point with Bader charges (12 atoms, 210 k-points, spin-polarised): 38 s on 16 vCPUs (AMD EPYC)."]}}